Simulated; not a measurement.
{"formula": "YAgO3", "space_group": "Pbcm", "property": "elastic stiffness", "method": {"name": "r²SCAN, from the stresses under strains of about 1% with the atoms relaxed, at 0 K", "program": "dft", "known_error": "In our tests of r²SCAN on semiconductors and insulators without moments, the bulk modulus was typically 6% from the measured one (167 crystals), and the shear modulus 4%, mostly too high (57)."}, "notes": ["The constants are the independent ones, in Voigt's notation, with x along a and y in the plane of a and b.", "The first three moduli are a polycrystal's, as Hill's means of Reuss's and Voigt's bounds, and they give the sound speeds and the Debye temperature. The hydrostatic bulk modulus is a single crystal's, in the limit of zero pressure. The minimum conductivity is Cahill's estimate of what vibrations alone would carry in the same solid fully disordered, at high temperature, and isn't the crystal's.", "An elastically stable crystal can still have unstable vibrations.", "The remaining notes are on the crystal's structure and ground state.", "In our tests on oxides and fluorides of Cu or Ag that is beyond divalent, the gap in r²SCAN was typically 45 to 65% narrower than HSE06's, which may itself be too wide."], "caution": "Some of these results are doubtful; see the notes after them.", "values": {"bulk_modulus_GPa": 120, "shear_modulus_GPa": 46.7, "young_modulus_GPa": 124, "poisson_ratio": 0.33, "elastically_stable": true, "elastic_constants_GPa": {"C11": 174, "C12": 96.1, "C13": 85.7, "C22": 137, "C23": 64.7, "C33": 334, "C44": 52.3, "C55": 18.7, "C66": 73.0}, "density_g_per_cm3": 6.16, "hydrostatic_bulk_modulus_GPa": 114, "bulk_modulus_bounds_GPa": [114, 126], "shear_modulus_bounds_GPa": [38.1, 55.4], "universal_anisotropy_index": 2.4, "bulk_over_shear_modulus": 2.58, "young_moduli_along_x_y_z_GPa": [101, 82.6, 288], "linear_compressibilities_along_x_y_z_per_TPa": [2.24, 5.06, 1.44], "longitudinal_sound_speed_km_per_s": 5.45, "transverse_sound_speed_km_per_s": 2.75, "mean_sound_speed_km_per_s": 3.09, "debye_temperature_K": 389, "minimum_lattice_thermal_conductivity_W_per_m_K": 1.1}, "structure": {"cell": {"a": 3.755, "b": 12.71, "c": 5.528}, "sites": [["Y", "4d", 0.2403, 0.0769, 0.25], ["Ag", "4d", 0.434, 0.8282, 0.25], ["O", "4c", 0.2935, 0.25, 0], ["O", "8e", 0.2444, 0.576, 0.5007]], "relaxed_in": "r²SCAN", "starting_structure": "a guess, made by putting other elements into a known structure and scaling its cell"}, "ground_state": {"method": "r²SCAN", "program": "dft", "energy_above_hull_meV_per_atom": 29, "magnetic_order": "none"}, "notes_on_the_results": {"notes": ["The crystal is so anisotropic that its polycrystal's shear modulus, and what follows from that, is only a rough guide."]}, "run_times": {"this_property": ["r²SCAN relaxation in a fixed cell for the elastic constants, 7 runs (20 atoms, 80 k-points): from 8 s (1 step) to 23 s (6 steps) on 16 vCPUs (AMD EPYC), summing to 1.8 min."]}}